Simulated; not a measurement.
{"material": "Fm-3m TiN(100) on P2₁/c Ba₂TiO₄(001)", "family": "metals on semiconductors and insulators", "design": {"substrate": "Ba2TiO4", "film": "TiN", "fit": 1}, "method": "One abrupt interface between two stoichiometric slabs in vacuum, at 0 K, with the film strained to the substrate. Indices are on the axes of each space group's standard setting. Each crystal was relaxed beforehand in r²SCAN+rVV10 in VASP. The learned potential PET-MAD ranked its faces and endings, and with D3 chose the arrangement, and but for magnetic metals and some other magnets set the film's thinning and inner displacements and each slab's far face, which DFT holds as they are. r²SCAN+rVV10 in our DFT code (PAW, 480 eV, dipole correction) relaxed up to 6 Å on each side of the interface, and the same atoms of each slab alone, for up to three pairs of endings. The values are those of the pair with the highest work of separation less the cost of its two cuts, which is the potential's less what the bare slabs gain in DFT. Band edges are those of the unstrained bulk crystals in HSE06, plus any spin–orbit shift from r²SCAN in VASP, lined up by the atoms' potentials in each slab's middle, and followed to the interface along any field there.", "check_against_measurements": {"summary": "The barriers were compared with published measurements on 249 pairs, whatever face was measured and with a pair's two barriers related by its measured gap, and were 0.45 eV off for electrons and 0.53 for holes (root mean square), with the largest misses on wide gaps. Their differences between two substrates under one metal beat predicting none, though for electrons only narrowly without the gaps of over 5 eV, but those between two metals on one substrate didn't: they were 0.44 eV off against 0.38, though 70% of those measured at 0.2 eV or more had the right sign. The works were compared with those of 62 pairs, mostly from liquid drops on ceramics or glass and then raised by 28% (the median by which the solid metals' calculated surface energies exceed their liquids' measured surface tensions), and were 0.76 J/m² too high on average, most of all on nitrides, SiC and diamond, and their differences were worse than predicting none (1.04 against 0.54 J/m²). The dipole is unchecked. Where two metals' barriers were calculated to differ by 0.65 eV or more, the measured difference was typically a third of that, so a ranking of metals is the calculation's, and may not hold in real contacts. The 25 electron barriers that were calculated at 0.6 eV or less, with 1.5 eV or more for holes, were 0.5 eV too low on average. About a fifth of the library was added after this comparison: most of its magnets, ordered alloys and semimetals, every crystal of over 24 atoms, and those with Pr, Nd or a noble gas. Eleven electron barriers with those metals, seven of them Cr's, were then 0.77 eV off, or 0.43 without Cr on BN, which was 2.2 eV too low. Three more were stopped unfinished.", "properties": {"electron barrier": {"bar": "missed, with an error in a change of substrate of 0.63 eV, against a bar of 0.40 and 1.31 for predicting no change", "least_change_taken_as_resolved": "0.65 eV"}, "hole barrier": {"bar": "missed, with an error in a change of substrate of 0.80 eV, against a bar of 0.40 and 1.71 for predicting no change", "least_change_taken_as_resolved": "0.8 eV"}}, "failed": {"a barrier's change between two metals on one substrate": "an error of 0.44 eV, against a bar of 0.40 and 0.38 for predicting no change", "work of separation": "an error in a change of 1.04 J/m², against a bar of 0.45 and 0.54 for predicting no change"}}, "known_limit": "Against measurements of liquid metals on crystals with a gap, this method's works of separation did worse than predicting no change. They are those of ideal, clean faces, and can be many times the measured ones, above all on diamond, SiC and nitrides.", "warnings": ["Only those faces of Ba₂TiO₄ that have small cells were tried, so it may have one of lower energy.", "Nothing tests how far the two crystals would react in time, or whether this interface could be grown. Other faces, endings or oxygen contents can give very different values."], "substrate": {"formula": "Ba2TiO4", "space_group": "P2_1/c", "lattice_lengths_A": [6.095, 7.654, 11.82], "face": "(001)", "cells_in_the_ending": 1, "outer_planes_before_relaxing": "BaO, O at 0.6 Å, BaTiO₂ at 1.3 Å, BaTiO₂ at 2.9 Å", "on_the_relaxed_bare_face": "each element's outermost atom lies at a depth of 0.0 Å for Ba, 0.4 Å for O and 1.1 Å for Ti", "hse06_gap_eV": 5.76, "r2scan_rvv10_gap_without_spin_orbit_coupling_eV": 4.77, "spin_orbit_coupling_included": true, "bare_ionisation_energy_eV": 5.33, "bare_electron_affinity_eV": -0.44}, "film": {"formula": "TiN", "space_group": "Fm-3m", "lattice_lengths_A": [4.233, 4.233, 4.233], "face": "(100)", "cells_in_the_ending": 1, "outer_planes_before_relaxing": "TiN, TiN at 2.1 Å", "on_the_relaxed_bare_face": "each element's outermost atom lies at a depth of 0.0 Å for N and 0.2 Å for Ti", "note": "The lattice lengths are the unstrained crystal's, and the bare levels the strained film's.", "bare_work_function_eV": 2.89}, "fit": "10 cells of TiN(100) on 2 of Ba₂TiO₄(001), with [011] along [100], in 93.3 Å² and 232 atoms; the film is strained by +2.3% and +1.8% in the plane and −0.6% along its normal", "values": {"electron_barrier_eV": 1.83, "hole_barrier_eV": 3.93, "work_of_separation_J_per_m2": 0.69, "shortest_distance_across_A": 2.1, "interface_dipole_eV": 1.5}, "standard_errors": {}, "definitions": {"electron_barrier_eV": "The substrate's conduction edge less the Fermi level.", "hole_barrier_eV": "The Fermi level less the substrate's valence edge.", "work_of_separation_J_per_m2": "The energy to part the interface into two relaxed slabs, with the film still strained.", "shortest_distance_across_A": "The shortest distance between an atom of the substrate and one of the film.", "interface_dipole_eV": "How far joining raises the film's levels against the substrate's, from where a common vacuum level puts them."}, "search": ["the learned potential PET-MAD, with D3's dispersion, relaxed 32 placings, and has a work of separation of 0.86 J/m² for this one", "Ba₂TiO₄ ends, before relaxing and in one cell of its face, in BaO, O at 0.6 Å, BaTiO₂ at 1.3 Å, BaTiO₂ at 2.9 Å", "TiN ends, before relaxing and in one cell of its face, in TiN, TiN at 2.1 Å"], "other_endings": [], "bonding": "shortest distance across 2.10 Å (Ti–O, the film's atom first); contacts within 1.17 times their covalent radii and 0.7 Å of both atoms' shortest: Ti–O 4.3 per nm² at 2.10–2.22 Å, N–Ba 4.3 per nm² at 2.58–3.14 Å, Ti–Ba 5.4 per nm² at 3.09–3.93 Å", "structure": {"cell_A": [[6.096, 0.0, 0.0], [0.0, 15.307, 0.0], [0.0, 0.0, 46.08]], "symbols": "Ba O O Ti Ba O O O O Ba Ti O O Ba Ba O O Ti Ba O O O O Ba Ti O O Ba Ba O O Ti Ba O O O O Ba Ti O O Ba Ba O O Ti Ba O O O O Ba Ti O O Ba Ba O O Ti Ba O O O O Ba Ti O O Ba Ba O O Ti Ba O O O O Ba Ti O O Ba Ba O O Ti Ba O O O O Ba Ti O O Ba Ba O O Ti Ba O O O O Ba Ti O O Ba Ti N Ti N Ti N Ti N Ti N Ti N Ti N Ti N Ti N Ti N Ti N Ti N Ti N Ti N Ti N Ti N Ti N Ti N Ti N Ti N Ti N Ti N Ti N Ti N Ti N Ti N Ti N Ti N Ti N Ti N Ti N Ti N Ti N Ti N Ti N Ti N Ti N Ti N Ti N Ti N Ti N Ti N Ti N Ti N Ti N Ti N Ti N Ti N Ti N Ti N Ti N Ti N Ti N Ti N Ti N Ti N Ti N Ti N Ti N Ti N", "substrate_atoms": 112, "positions_from_the_learned_potential_A": [[0.07, 3.53, 6.81], [4.51, 1.7, 7.22], [1.51, 1.34, 7.33], [2.96, 2.2, 7.96], [2.85, 6.55, 8.03], [5.45, 5.92, 7.9], [2.6, 4.0, 7.83], [0.0, 3.62, 9.5], [3.13, 1.5, 9.65], [5.88, 1.07, 9.49], [5.78, 5.39, 9.58], [1.18, 6.27, 10.15], [4.34, 5.86, 10.61], [2.5, 3.82, 10.88], [2.73, 0.0, 11.95], [0.94, 2.03, 12.07], [4.09, 2.49, 12.58], [5.62, 1.69, 13.16], [5.46, 5.03, 13.24], [2.04, 5.21, 13.26], [5.35, 7.57, 13.32], [2.63, 0.08, 14.74], [5.93, 2.44, 14.8], [2.52, 2.62, 14.82], [2.35, 5.97, 14.9], [3.88, 5.17, 15.48], [0.94, 5.62, 15.99], [5.24, 7.65, 16.11], [5.47, 3.82, 17.19], [3.67, 1.79, 17.31], [0.73, 1.34, 17.82], [2.26, 2.14, 18.4], [2.1, 6.45, 18.48], [4.78, 6.27, 18.5], [1.98, 3.91, 18.56], [5.36, 3.74, 19.98], [2.57, 1.38, 20.04], [5.25, 1.21, 20.06], [5.08, 5.51, 20.14], [0.52, 6.31, 20.72], [3.67, 5.86, 21.23], [1.88, 3.83, 21.35], [2.08, 15.26, 22.47], [0.31, 2.06, 22.54], [3.45, 2.7, 23.18], [4.97, 1.78, 23.59], [4.8, 5.15, 23.92], [1.46, 5.29, 24.24], [4.7, 7.66, 23.61], [1.95, 0.17, 25.67], [5.37, 2.39, 25.25], [1.82, 2.76, 25.42], [1.58, 6.37, 25.72], [3.08, 5.93, 26.63], [0.0, 6.2, 26.64], [4.47, 8.11, 26.2], [0.07, 11.18, 6.81], [4.51, 9.35, 7.22], [1.51, 8.99, 7.33], [2.96, 9.85, 7.96], [2.85, 14.2, 8.03], [5.45, 13.57, 7.9], [2.6, 11.65, 7.83], [0.0, 11.27, 9.5], [3.13, 9.15, 9.65], [5.88, 8.72, 9.49], [5.78, 13.05, 9.58], [1.18, 13.93, 10.15], [4.34, 13.51, 10.61], [2.5, 11.48, 10.88], [2.73, 7.66, 11.95], [0.94, 9.69, 12.07], [4.09, 10.14, 12.58], [5.62, 9.34, 13.16], [5.46, 12.69, 13.24], [2.04, 12.86, 13.26], [5.35, 15.22, 13.32], [2.63, 7.74, 14.74], [5.93, 10.1, 14.8], [2.52, 10.28, 14.82], [2.35, 13.62, 14.9], [3.88, 12.82, 15.48], [0.94, 13.28, 15.99], [5.24, 15.3, 16.11], [5.47, 11.48, 17.19], [3.67, 9.45, 17.31], [0.73, 8.99, 17.82], [2.26, 9.79, 18.4], [2.1, 14.1, 18.48], [4.78, 13.92, 18.5], [1.98, 11.56, 18.56], [5.36, 11.4, 19.98], [2.57, 9.04, 20.04], [5.25, 8.86, 20.06], [5.08, 13.17, 20.14], [0.52, 13.97, 20.72], [3.67, 13.51, 21.23], [1.88, 11.48, 21.35], [2.11, 7.68, 22.42], [0.33, 9.67, 22.32], [3.51, 10.31, 22.99], [5.03, 9.43, 23.41], [4.7, 12.65, 23.91], [1.68, 13.03, 24.12], [4.61, 0.01, 23.72], [1.89, 8.04, 25.16], [5.42, 10.24, 24.99], [1.75, 10.55, 25.54], [1.7, 13.68, 25.84], [3.15, 12.81, 26.52], [0.13, 13.0, 26.51], [4.71, 15.29, 26.28], [4.63, 1.75, 39.1], [3.11, 3.29, 39.27], [3.1, 3.29, 37.12], [4.63, 1.76, 37.14], [4.63, 1.76, 35.05], [3.11, 3.29, 35.03], [3.1, 3.28, 32.94], [4.63, 1.75, 32.98], [4.62, 1.76, 30.9], [3.1, 3.29, 30.88], [3.11, 3.27, 28.94], [4.62, 1.74, 28.71], [4.63, 14.0, 39.1], [3.11, 0.23, 39.27], [3.1, 0.22, 37.12], [4.63, 14.0, 37.14], [4.63, 14.0, 35.05], [3.11, 0.22, 35.03], [3.1, 0.22, 32.95], [4.63, 13.99, 32.96], [4.63, 13.95, 30.84], [3.1, 0.22, 30.9], [3.04, 0.26, 28.98], [4.63, 14.07, 28.76], [4.63, 10.94, 39.1], [3.11, 12.47, 39.27], [3.1, 12.47, 37.12], [4.63, 10.94, 37.14], [4.63, 10.94, 35.05], [3.11, 12.47, 35.03], [3.1, 12.46, 32.91], [4.63, 10.94, 32.94], [4.63, 11.0, 30.81], [3.11, 12.47, 30.77], [3.14, 12.51, 28.65], [4.63, 10.92, 28.65], [4.63, 7.88, 39.1], [3.11, 9.41, 39.27], [3.1, 9.41, 37.12], [4.63, 7.88, 37.14], [4.63, 7.88, 35.05], [3.11, 9.41, 35.03], [3.1, 9.41, 32.92], [4.63, 7.88, 32.95], [4.62, 7.83, 30.83], [3.1, 9.42, 30.85], [3.08, 9.43, 28.93], [4.63, 7.88, 28.77], [4.63, 4.82, 39.1], [3.11, 6.35, 39.27], [3.1, 6.35, 37.12], [4.63, 4.82, 37.14], [4.63, 4.82, 35.05], [3.11, 6.35, 35.03], [3.1, 6.36, 32.92], [4.63, 4.82, 32.97], [4.63, 4.85, 30.87], [3.1, 6.33, 30.81], [3.07, 6.23, 28.72], [4.62, 4.75, 28.78], [1.58, 1.75, 39.1], [0.06, 3.29, 39.27], [0.06, 3.29, 37.12], [1.58, 1.76, 37.14], [1.58, 1.76, 35.05], [0.06, 3.29, 35.03], [0.05, 3.28, 32.94], [1.58, 1.75, 32.98], [1.58, 1.78, 30.91], [0.05, 3.29, 30.87], [0.03, 3.27, 28.92], [1.58, 1.77, 28.71], [1.58, 14.0, 39.1], [0.06, 0.23, 39.27], [0.06, 0.22, 37.12], [1.58, 14.0, 37.14], [1.58, 14.0, 35.05], [0.06, 0.22, 35.03], [0.05, 0.22, 32.95], [1.58, 13.99, 32.96], [1.58, 13.94, 30.86], [0.06, 0.22, 30.91], [0.11, 0.26, 29.0], [1.59, 14.08, 28.73], [1.58, 10.94, 39.1], [0.06, 12.47, 39.27], [0.06, 12.47, 37.12], [1.58, 10.94, 37.14], [1.58, 10.94, 35.05], [0.06, 12.47, 35.03], [0.06, 12.46, 32.91], [1.58, 10.94, 32.94], [1.58, 11.0, 30.8], [0.06, 12.48, 30.77], [0.05, 12.53, 28.64], [1.59, 10.93, 28.6], [1.58, 7.88, 39.1], [0.06, 9.41, 39.27], [0.06, 9.41, 37.12], [1.58, 7.88, 37.14], [1.58, 7.88, 35.05], [0.06, 9.41, 35.03], [0.06, 9.42, 32.92], [1.58, 7.88, 32.95], [1.58, 7.82, 30.83], [0.06, 9.42, 30.84], [0.08, 9.43, 28.91], [1.59, 7.89, 28.69], [1.58, 4.82, 39.1], [0.06, 6.35, 39.27], [0.06, 6.35, 37.12], [1.58, 4.82, 37.14], [1.58, 4.82, 35.05], [0.06, 6.35, 35.03], [0.06, 6.36, 32.93], [1.58, 4.82, 32.97], [1.57, 4.84, 30.86], [0.05, 6.34, 30.81], [0.06, 6.29, 28.7], [1.57, 4.74, 28.74]], "relaxed_positions_A": [[0.07, 3.53, 6.81], [4.51, 1.7, 7.22], [1.51, 1.34, 7.33], [2.96, 2.2, 7.96], [2.85, 6.55, 8.03], [5.45, 5.92, 7.9], [2.6, 4.0, 7.83], [0.0, 3.62, 9.5], [3.13, 1.5, 9.65], [5.88, 1.07, 9.49], [5.78, 5.39, 9.58], [1.18, 6.27, 10.15], [4.34, 5.86, 10.61], [2.5, 3.82, 10.88], [2.73, 0.0, 11.95], [0.94, 2.03, 12.07], [4.09, 2.49, 12.58], [5.62, 1.69, 13.16], [5.46, 5.03, 13.24], [2.04, 5.21, 13.26], [5.35, 7.57, 13.32], [2.63, 0.08, 14.74], [5.93, 2.44, 14.8], [2.52, 2.62, 14.82], [2.35, 5.97, 14.9], [3.88, 5.17, 15.48], [0.94, 5.62, 15.99], [5.24, 7.65, 16.11], [5.47, 3.82, 17.19], [3.67, 1.79, 17.31], [0.73, 1.34, 17.82], [2.26, 2.14, 18.4], [2.1, 6.45, 18.48], [4.78, 6.27, 18.5], [1.98, 3.91, 18.56], [5.36, 3.74, 19.98], [2.57, 1.38, 20.04], [5.25, 1.21, 20.06], [5.08, 5.51, 20.14], [0.52, 6.31, 20.72], [3.67, 5.86, 21.23], [1.88, 3.83, 21.35], [2.07, 15.26, 22.49], [0.29, 2.03, 22.5], [3.43, 2.66, 23.18], [4.97, 1.76, 23.58], [4.75, 5.11, 24.08], [1.44, 5.25, 24.2], [4.71, 7.63, 23.59], [1.91, 0.15, 25.6], [5.38, 2.4, 25.23], [1.82, 2.74, 25.43], [1.57, 6.34, 25.68], [3.09, 5.88, 26.56], [0.01, 6.18, 26.6], [4.46, 8.08, 26.19], [0.07, 11.18, 6.81], [4.51, 9.35, 7.22], [1.51, 8.99, 7.33], [2.96, 9.85, 7.96], [2.85, 14.2, 8.03], [5.45, 13.57, 7.9], [2.6, 11.65, 7.83], [0.0, 11.27, 9.5], [3.13, 9.15, 9.65], [5.88, 8.72, 9.49], [5.78, 13.05, 9.58], [1.18, 13.93, 10.15], [4.34, 13.51, 10.61], [2.5, 11.48, 10.88], [2.73, 7.66, 11.95], [0.94, 9.69, 12.07], [4.09, 10.14, 12.58], [5.62, 9.34, 13.16], [5.46, 12.69, 13.24], [2.04, 12.86, 13.26], [5.35, 15.22, 13.32], [2.63, 7.74, 14.74], [5.93, 10.1, 14.8], [2.52, 10.28, 14.82], [2.35, 13.62, 14.9], [3.88, 12.82, 15.48], [0.94, 13.28, 15.99], [5.24, 15.3, 16.11], [5.47, 11.48, 17.19], [3.67, 9.45, 17.31], [0.73, 8.99, 17.82], [2.26, 9.79, 18.4], [2.1, 14.1, 18.48], [4.78, 13.92, 18.5], [1.98, 11.56, 18.56], [5.36, 11.4, 19.98], [2.57, 9.04, 20.04], [5.25, 8.86, 20.06], [5.08, 13.17, 20.14], [0.52, 13.97, 20.72], [3.67, 13.51, 21.23], [1.88, 11.48, 21.35], [2.1, 7.66, 22.42], [0.33, 9.66, 22.31], [3.51, 10.28, 22.98], [5.03, 9.41, 23.41], [4.68, 12.62, 23.94], [1.67, 12.98, 24.06], [4.62, -0.01, 23.7], [1.88, 8.02, 25.12], [5.42, 10.22, 24.99], [1.75, 10.53, 25.5], [1.69, 13.66, 25.77], [3.15, 12.82, 26.48], [0.13, 12.99, 26.47], [4.72, 15.25, 26.28], [4.64, 1.75, 39.08], [3.11, 3.29, 39.24], [3.11, 3.29, 37.1], [4.64, 1.76, 37.12], [4.63, 1.76, 35.03], [3.11, 3.29, 35.0], [3.11, 3.28, 32.92], [4.63, 1.76, 32.96], [4.63, 1.75, 30.88], [3.11, 3.29, 30.85], [3.13, 3.27, 28.91], [4.63, 1.74, 28.69], [4.64, 14.0, 39.08], [3.11, 0.23, 39.24], [3.11, 0.22, 37.1], [4.64, 14.0, 37.12], [4.63, 14.0, 35.03], [3.11, 0.23, 35.0], [3.11, 0.23, 32.92], [4.64, 14.0, 32.94], [4.63, 13.96, 30.83], [3.11, 0.22, 30.87], [3.04, 0.27, 28.95], [4.64, 14.07, 28.76], [4.64, 10.94, 39.08], [3.11, 12.47, 39.24], [3.11, 12.47, 37.1], [4.64, 10.94, 37.12], [4.63, 10.94, 35.03], [3.11, 12.47, 35.0], [3.11, 12.46, 32.89], [4.64, 10.94, 32.92], [4.64, 11.0, 30.82], [3.12, 12.48, 30.76], [3.15, 12.49, 28.64], [4.64, 10.93, 28.65], [4.64, 7.88, 39.08], [3.11, 9.41, 39.24], [3.11, 9.41, 37.1], [4.64, 7.88, 37.12], [4.63, 7.88, 35.03], [3.11, 9.41, 35.0], [3.11, 9.41, 32.9], [4.63, 7.88, 32.93], [4.63, 7.82, 30.82], [3.11, 9.42, 30.82], [3.08, 9.44, 28.91], [4.64, 7.89, 28.76], [4.64, 4.82, 39.08], [3.11, 6.35, 39.24], [3.11, 6.35, 37.1], [4.64, 4.82, 37.12], [4.63, 4.82, 35.03], [3.11, 6.35, 35.0], [3.11, 6.36, 32.9], [4.63, 4.82, 32.95], [4.64, 4.87, 30.86], [3.11, 6.34, 30.79], [3.08, 6.22, 28.72], [4.63, 4.75, 28.77], [1.59, 1.75, 39.08], [0.07, 3.29, 39.24], [0.06, 3.29, 37.1], [1.59, 1.76, 37.12], [1.59, 1.76, 35.03], [0.06, 3.29, 35.0], [0.06, 3.28, 32.92], [1.59, 1.76, 32.96], [1.59, 1.77, 30.89], [0.06, 3.29, 30.84], [0.04, 3.28, 28.89], [1.58, 1.77, 28.69], [1.59, 14.0, 39.08], [0.07, 0.23, 39.24], [0.06, 0.22, 37.1], [1.59, 14.0, 37.12], [1.59, 14.0, 35.03], [0.06, 0.23, 35.0], [0.06, 0.23, 32.92], [1.59, 13.99, 32.94], [1.59, 13.95, 30.85], [0.07, 0.22, 30.88], [0.13, 0.28, 28.96], [1.59, 14.09, 28.73], [1.59, 10.94, 39.08], [0.07, 12.47, 39.24], [0.06, 12.47, 37.1], [1.59, 10.94, 37.12], [1.59, 10.94, 35.03], [0.06, 12.47, 35.0], [0.06, 12.46, 32.89], [1.59, 10.94, 32.92], [1.59, 11.01, 30.81], [0.07, 12.48, 30.75], [0.06, 12.52, 28.63], [1.59, 10.93, 28.6], [1.59, 7.88, 39.08], [0.07, 9.41, 39.24], [0.06, 9.41, 37.1], [1.59, 7.88, 37.12], [1.59, 7.88, 35.03], [0.06, 9.41, 35.0], [0.07, 9.42, 32.89], [1.59, 7.88, 32.93], [1.59, 7.82, 30.82], [0.07, 9.42, 30.81], [0.08, 9.45, 28.89], [1.59, 7.9, 28.67], [1.59, 4.82, 39.08], [0.07, 6.35, 39.24], [0.06, 6.35, 37.1], [1.59, 4.82, 37.12], [1.59, 4.82, 35.03], [0.06, 6.35, 35.0], [0.06, 6.36, 32.9], [1.58, 4.82, 32.94], [1.58, 4.86, 30.85], [0.06, 6.34, 30.79], [0.06, 6.3, 28.69], [1.57, 4.75, 28.74]], "largest_force_eV_per_A": 0.072}, "run_times": ["structure search with the learned potential PET-MAD and D3 (232 atoms): 452 s on 16 vCPUs (AMD EPYC).", "r²SCAN+rVV10 potentials and edges of a bulk crystal in our DFT code (28 atoms): 15 s on 16 vCPUs (AMD EPYC).", "HSE06 band edges of a bulk crystal in our DFT code (28 atoms): 9 s on 60 vCPUs (AMD EPYC).", "r²SCAN+rVV10 relaxation of a slab in our DFT code, 3 runs (112 to 232 atoms): 126 to 1,650 s each on 16 vCPUs (AMD EPYC).", "r²SCAN+rVV10 single point of a slab in our DFT code (232 atoms): 225 s on 60 vCPUs (AMD EPYC).", "r²SCAN+rVV10 single point of a slab in our DFT code, 2 runs (112 to 120 atoms): 114 to 141 s each on 16 vCPUs (AMD EPYC)."]}